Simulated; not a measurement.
{"material": "Cmcm BaPd(010) on R-3m BaSiF₆(10-10)", "family": "metals on semiconductors and insulators", "design": {"substrate": "BaSiF6", "film": "BaPd", "fit": 1}, "method": "One abrupt interface between two stoichiometric slabs in vacuum, at 0 K, with the film strained to the substrate. Indices are on the axes of each space group's standard setting. Each crystal was relaxed beforehand in r²SCAN+rVV10 in VASP. The learned potential PET-MAD ranked its faces and endings, and with D3 chose the arrangement, and but for magnetic metals and some other magnets set the film's thinning and inner displacements and each slab's far face, which DFT holds as they are. r²SCAN+rVV10 in our DFT code (PAW, 480 eV, dipole correction) relaxed up to 6 Å on each side of the interface, and the same atoms of each slab alone, for up to three pairs of endings. The values are those of the pair with the highest work of separation less the cost of its two cuts, which is the potential's less what the bare slabs gain in DFT. Band edges are those of the unstrained bulk crystals in HSE06, plus any spin–orbit shift from r²SCAN in VASP, lined up by the atoms' potentials in each slab's middle, and followed to the interface along any field there.", "check_against_measurements": {"summary": "The barriers were compared with published measurements on 249 pairs, whatever face was measured and with a pair's two barriers related by its measured gap, and were 0.45 eV off for electrons and 0.53 for holes (root mean square), with the largest misses on wide gaps. Their differences between two substrates under one metal beat predicting none, though for electrons only narrowly without the gaps of over 5 eV, but those between two metals on one substrate didn't: they were 0.44 eV off against 0.38, though 70% of those measured at 0.2 eV or more had the right sign. The works were compared with those of 62 pairs, mostly from liquid drops on ceramics or glass and then raised by 28% (the median by which the solid metals' calculated surface energies exceed their liquids' measured surface tensions), and were 0.76 J/m² too high on average, most of all on nitrides, SiC and diamond, and their differences were worse than predicting none (1.04 against 0.54 J/m²). The dipole is unchecked. Where two metals' barriers were calculated to differ by 0.65 eV or more, the measured difference was typically a third of that, so a ranking of metals is the calculation's, and may not hold in real contacts. The 25 electron barriers that were calculated at 0.6 eV or less, with 1.5 eV or more for holes, were 0.5 eV too low on average. About a fifth of the library was added after this comparison: most of its magnets, ordered alloys and semimetals, every crystal of over 24 atoms, and those with Pr, Nd or a noble gas. Eleven electron barriers with those metals, seven of them Cr's, were then 0.77 eV off, or 0.43 without Cr on BN, which was 2.2 eV too low. Three more were stopped unfinished.", "properties": {"electron barrier": {"bar": "missed, with an error in a change of substrate of 0.63 eV, against a bar of 0.40 and 1.31 for predicting no change", "least_change_taken_as_resolved": "0.65 eV"}, "hole barrier": {"bar": "missed, with an error in a change of substrate of 0.80 eV, against a bar of 0.40 and 1.71 for predicting no change", "least_change_taken_as_resolved": "0.8 eV"}}, "failed": {"a barrier's change between two metals on one substrate": "an error of 0.44 eV, against a bar of 0.40 and 0.38 for predicting no change", "work of separation": "an error in a change of 1.04 J/m², against a bar of 0.45 and 0.54 for predicting no change"}}, "known_limit": "Against measurements of liquid metals on crystals with a gap, this method's works of separation did worse than predicting no change. They are those of ideal, clean faces, and can be many times the measured ones, above all on diamond, SiC and nitrides.", "warnings": ["Nothing tests how far the two crystals would react in time, or whether this interface could be grown. Other faces, endings or oxygen contents can give very different values."], "substrate": {"formula": "BaSiF6", "space_group": "R-3m", "lattice_lengths_A": [7.131, 7.131, 6.939], "face": "(10-10)", "cells_in_the_ending": 1, "outer_planes_before_relaxing": "F, F₂ at 0.7 Å, BaSi at 1.4 Å, F₃ at 2.1 Å", "on_the_relaxed_bare_face": "each element's outermost atom lies at a depth of 0.0 Å for F, 1.3 Å for Si and 1.4 Å for Ba", "hse06_gap_eV": 10.32, "r2scan_rvv10_gap_without_spin_orbit_coupling_eV": 8.84, "spin_orbit_coupling_included": true, "bare_ionisation_energy_eV": 10.52, "bare_electron_affinity_eV": 0.21}, "film": {"formula": "BaPd", "space_group": "Cmcm", "lattice_lengths_A": [4.395, 11.812, 4.611], "face": "(010)", "cells_in_the_ending": 1, "outer_planes_before_relaxing": "Ba, Pd at 0.8 Å, Pd at 2.5 Å", "on_the_relaxed_bare_face": "each element's outermost atom lies at a depth of 0.0 Å for Ba and 1.0 Å for Pd", "note": "The lattice lengths are the unstrained crystal's, and the bare levels the strained film's.", "bare_work_function_eV": 2.14}, "fit": "5 cells of BaPd(010) on 2 of BaSiF₆(10-10), with [10-2] along [1-213], in 99.0 Å² and 184 atoms; the film is strained by +0.4% and −2.7% in the plane and +1.9% along its normal", "values": {"electron_barrier_eV": 1.84, "hole_barrier_eV": 8.48, "work_of_separation_J_per_m2": 0.3, "shortest_distance_across_A": 2.79, "interface_dipole_eV": 0.1}, "standard_errors": {}, "definitions": {"electron_barrier_eV": "The substrate's conduction edge less the Fermi level.", "hole_barrier_eV": "The Fermi level less the substrate's valence edge.", "work_of_separation_J_per_m2": "The energy to part the interface into two relaxed slabs, with the film still strained.", "shortest_distance_across_A": "The shortest distance between an atom of the substrate and one of the film.", "interface_dipole_eV": "How far joining raises the film's levels against the substrate's, from where a common vacuum level puts them."}, "search": ["the learned potential PET-MAD, with D3's dispersion, relaxed 32 placings, and has a work of separation of 0.70 J/m² for this one", "BaSiF₆ ends, before relaxing and in one cell of its face, in F, F₂ at 0.7 Å, BaSi at 1.4 Å, F₃ at 2.1 Å", "BaPd ends, before relaxing and in one cell of its face, in Ba, Pd at 0.8 Å, Pd at 2.5 Å"], "other_endings": [], "bonding": "shortest distance across 2.79 Å (Ba–F, the film's atom first); contacts within 1.17 times their covalent radii and 0.7 Å of both atoms' shortest: Ba–F 6.1 per nm² at 2.79–3.16 Å, Pd–Ba 1.0 per nm² at 3.98 Å", "structure": {"cell_A": [[6.939, 7.131, 0.0], [-6.938, 7.131, 0.0], [0.0, 0.0, 44.8]], "symbols": "F F F Ba Si F F F F F F Ba Si F F F F F F Ba Si F F F F F F Ba Si F F F F F F Ba Si F F F F F F Ba Si F F F F F F Ba Si F F F F F F Ba Si F F F F F F Ba Si F F F F F F Ba Si F F F F F F Ba Si F F F F F F Ba Si F F F F F F Ba Si F F F F F F Ba Si F F F F F F Ba Si F F F F F F Ba Si F F F F F F Ba Si F F F F F F Ba Si F F F Ba Pd Pd Ba Ba Pd Pd Ba Ba Pd Pd Ba Ba Pd Pd Ba Ba Pd Pd Ba Ba Pd Pd Ba Ba Pd Pd Ba Ba Pd Pd Ba Ba Pd Pd Ba Ba Pd Pd Ba", "substrate_atoms": 144, "positions_from_the_learned_potential_A": [[4.62, 7.13, 7.06], [-0.24, 8.31, 7.71], [-0.24, 13.1, 7.72], [2.18, 7.13, 8.53], [5.69, 7.13, 8.35], [4.69, 5.93, 9.08], [-2.26, 8.33, 9.08], [0.15, 3.57, 9.18], [6.65, 7.14, 9.8], [2.2, 4.74, 9.72], [2.19, 2.39, 9.72], [-2.22, 10.7, 10.5], [1.2, 3.57, 10.46], [0.26, 2.37, 11.22], [0.26, 4.76, 11.22], [2.46, 7.13, 11.22], [2.27, 3.57, 11.78], [-2.48, 8.31, 11.89], [4.46, 5.95, 11.9], [6.92, 7.13, 12.56], [3.47, 7.13, 12.59], [2.47, 5.94, 13.27], [-4.47, 8.32, 13.27], [-2.16, 10.7, 13.27], [4.47, 7.13, 13.96], [-0.16, 11.88, 13.96], [-0.16, 9.51, 13.96], [2.31, 3.57, 14.65], [-1.16, 10.7, 14.65], [-2.16, 9.51, 15.33], [-2.16, 11.88, 15.33], [0.16, 7.13, 15.33], [-0.16, 10.7, 16.02], [-4.78, 8.32, 16.02], [2.16, 5.94, 16.02], [4.63, 7.13, 16.7], [1.16, 7.13, 16.7], [0.16, 5.94, 17.39], [0.16, 1.19, 17.39], [2.47, 3.57, 17.39], [2.16, 7.13, 18.07], [4.47, 4.75, 18.08], [-2.47, 9.51, 18.08], [0.0, 10.7, 18.76], [3.47, 3.57, 18.76], [-4.47, 9.51, 19.45], [2.47, 4.75, 19.45], [4.78, 7.13, 19.45], [-2.47, 10.7, 20.13], [-0.16, 8.32, 20.14], [-0.16, 13.07, 20.14], [2.32, 7.13, 20.68], [5.79, 7.14, 20.78], [4.82, 5.96, 21.55], [-2.14, 8.31, 21.53], [0.07, 3.48, 21.66], [6.85, 7.14, 22.16], [2.06, 4.73, 22.21], [2.05, 2.32, 22.42], [-2.42, 10.69, 22.77], [1.09, 3.6, 23.0], [0.06, 2.48, 23.82], [0.05, 4.82, 23.62], [2.65, 6.97, 23.74], [2.07, 3.73, 24.35], [-2.28, 8.36, 24.42], [4.65, 5.8, 24.45], [-6.71, 7.16, 24.63], [-3.33, 7.26, 25.17], [2.72, 5.99, 25.94], [-4.38, 8.49, 25.64], [-2.38, 7.46, 26.6], [-2.32, 7.13, 7.06], [-0.24, 1.18, 7.71], [-0.24, 5.97, 7.72], [-4.76, 7.13, 8.53], [-1.25, 7.13, 8.35], [-2.25, 5.93, 9.08], [4.68, 8.33, 9.08], [0.15, 10.7, 9.18], [-0.28, 7.14, 9.8], [2.2, 11.87, 9.72], [2.19, 9.52, 9.72], [-2.22, 3.57, 10.5], [1.2, 10.7, 10.46], [0.26, 9.5, 11.22], [0.26, 11.89, 11.22], [-4.48, 7.13, 11.22], [2.27, 10.7, 11.78], [4.46, 8.31, 11.89], [-2.48, 5.95, 11.9], [-0.01, 7.13, 12.56], [-3.47, 7.13, 12.59], [-4.47, 5.94, 13.27], [2.47, 8.32, 13.27], [-2.16, 3.57, 13.27], [-2.47, 7.13, 13.96], [-0.16, 4.75, 13.96], [-0.16, 2.38, 13.96], [2.31, 10.7, 14.65], [-1.16, 3.57, 14.65], [-2.16, 2.38, 15.33], [-2.16, 4.75, 15.33], [-6.78, 7.13, 15.33], [-0.16, 3.57, 16.02], [2.16, 8.32, 16.02], [-4.78, 5.94, 16.02], [-2.31, 7.13, 16.7], [-5.78, 7.13, 16.7], [0.16, 13.07, 17.39], [0.16, 8.32, 17.39], [2.47, 10.7, 17.39], [-4.78, 7.13, 18.07], [-2.47, 4.75, 18.08], [4.47, 9.51, 18.08], [0.0, 3.57, 18.76], [3.47, 10.7, 18.76], [2.47, 9.51, 19.45], [-4.47, 4.75, 19.45], [-2.16, 7.13, 19.45], [-2.47, 3.57, 20.13], [-0.16, 1.19, 20.14], [-0.16, 5.94, 20.14], [-4.6, 7.13, 20.66], [-1.14, 7.14, 20.8], [-2.12, 5.96, 21.56], [4.81, 8.31, 21.53], [0.06, 10.61, 21.77], [-0.12, 7.16, 22.2], [2.04, 11.88, 22.25], [2.1, 9.46, 22.34], [-2.41, 3.58, 22.76], [1.15, 10.68, 23.05], [0.21, 9.51, 23.88], [0.14, 11.85, 23.79], [-4.19, 7.04, 23.74], [2.24, 10.76, 24.32], [4.66, 8.21, 24.28], [-2.28, 5.97, 24.77], [0.21, 7.1, 24.83], [3.7, 7.06, 25.06], [-4.35, 6.16, 25.99], [2.74, 8.31, 25.73], [4.81, 7.16, 26.39], [4.13, 5.1, 37.74], [-1.43, 9.38, 36.77], [-0.73, 11.52, 35.2], [-3.51, 10.09, 34.37], [-0.72, 11.48, 31.8], [-3.51, 10.07, 31.01], [4.15, 5.05, 29.53], [1.46, 3.69, 28.18], [-4.2, 7.96, 37.74], [-2.81, 5.1, 36.77], [-2.12, 7.24, 35.2], [-4.9, 5.81, 34.37], [-2.1, 7.2, 31.73], [-4.9, 5.78, 30.96], [-4.29, 7.98, 29.54], [-0.12, 13.67, 28.56], [1.35, 10.81, 37.74], [2.74, 7.96, 36.77], [3.43, 10.09, 35.2], [0.65, 8.66, 34.37], [3.44, 10.12, 31.72], [0.62, 8.59, 30.88], [1.32, 10.79, 29.42], [-1.45, 9.36, 28.42], [-0.04, 6.53, 37.74], [1.35, 3.68, 36.77], [2.05, 5.81, 35.2], [-0.73, 4.38, 34.37], [2.0, 5.82, 31.72], [-0.7, 4.49, 30.83], [0.02, 6.51, 29.13], [-2.89, 5.16, 28.22], [-1.42, 2.25, 37.74], [-0.04, 13.66, 36.77], [0.66, 1.54, 35.2], [4.82, 7.24, 34.37], [0.65, 1.59, 31.77], [4.83, 7.26, 30.99], [-1.36, 2.29, 29.43], [2.81, 7.94, 28.41]], "relaxed_positions_A": [[4.62, 7.13, 7.06], [-0.24, 8.31, 7.71], [-0.24, 13.1, 7.72], [2.18, 7.13, 8.53], [5.69, 7.13, 8.35], [4.69, 5.93, 9.08], [-2.26, 8.33, 9.08], [0.15, 3.57, 9.18], [6.65, 7.14, 9.8], [2.2, 4.74, 9.72], [2.19, 2.39, 9.72], [-2.22, 10.7, 10.5], [1.2, 3.57, 10.46], [0.26, 2.37, 11.22], [0.26, 4.76, 11.22], [2.46, 7.13, 11.22], [2.27, 3.57, 11.78], [-2.48, 8.31, 11.89], [4.46, 5.95, 11.9], [6.92, 7.13, 12.56], [3.47, 7.13, 12.59], [2.47, 5.94, 13.27], [-4.47, 8.32, 13.27], [-2.16, 10.7, 13.27], [4.47, 7.13, 13.96], [-0.16, 11.88, 13.96], [-0.16, 9.51, 13.96], [2.31, 3.57, 14.65], [-1.16, 10.7, 14.65], [-2.16, 9.51, 15.33], [-2.16, 11.88, 15.33], [0.16, 7.13, 15.33], [-0.16, 10.7, 16.02], [-4.78, 8.32, 16.02], [2.16, 5.94, 16.02], [4.63, 7.13, 16.7], [1.16, 7.13, 16.7], [0.16, 5.94, 17.39], [0.16, 1.19, 17.39], [2.47, 3.57, 17.39], [2.16, 7.13, 18.07], [4.47, 4.75, 18.08], [-2.47, 9.51, 18.08], [0.0, 10.7, 18.76], [3.47, 3.57, 18.76], [-4.47, 9.51, 19.45], [2.47, 4.75, 19.45], [4.78, 7.13, 19.45], [-2.47, 10.7, 20.13], [-0.16, 8.32, 20.14], [-0.16, 13.07, 20.14], [2.31, 7.14, 20.85], [5.78, 7.14, 20.81], [4.81, 5.95, 21.51], [-2.16, 8.32, 21.48], [0.1, 3.55, 21.6], [6.79, 7.14, 22.18], [2.11, 4.73, 22.12], [2.09, 2.35, 22.24], [-2.34, 10.68, 22.87], [1.15, 3.59, 22.93], [0.15, 2.43, 23.69], [0.16, 4.79, 23.63], [2.6, 7.04, 23.6], [2.2, 3.64, 24.21], [-2.35, 8.32, 24.22], [4.59, 5.85, 24.28], [-6.78, 7.17, 24.79], [-3.37, 7.19, 24.98], [2.64, 5.96, 25.73], [-4.41, 8.4, 25.49], [-2.4, 7.35, 26.35], [-2.32, 7.13, 7.06], [-0.24, 1.18, 7.71], [-0.24, 5.97, 7.72], [-4.76, 7.13, 8.53], [-1.25, 7.13, 8.35], [-2.25, 5.93, 9.08], [4.68, 8.33, 9.08], [0.15, 10.7, 9.18], [-0.28, 7.14, 9.8], [2.2, 11.87, 9.72], [2.19, 9.52, 9.72], [-2.22, 3.57, 10.5], [1.2, 10.7, 10.46], [0.26, 9.5, 11.22], [0.26, 11.89, 11.22], [-4.48, 7.13, 11.22], [2.27, 10.7, 11.78], [4.46, 8.31, 11.89], [-2.48, 5.95, 11.9], [-0.01, 7.13, 12.56], [-3.47, 7.13, 12.59], [-4.47, 5.94, 13.27], [2.47, 8.32, 13.27], [-2.16, 3.57, 13.27], [-2.47, 7.13, 13.96], [-0.16, 4.75, 13.96], [-0.16, 2.38, 13.96], [2.31, 10.7, 14.65], [-1.16, 3.57, 14.65], [-2.16, 2.38, 15.33], [-2.16, 4.75, 15.33], [-6.78, 7.13, 15.33], [-0.16, 3.57, 16.02], [2.16, 8.32, 16.02], [-4.78, 5.94, 16.02], [-2.31, 7.13, 16.7], [-5.78, 7.13, 16.7], [0.16, 13.07, 17.39], [0.16, 8.32, 17.39], [2.47, 10.7, 17.39], [-4.78, 7.13, 18.07], [-2.47, 4.75, 18.08], [4.47, 9.51, 18.08], [0.0, 3.57, 18.76], [3.47, 10.7, 18.76], [2.47, 9.51, 19.45], [-4.47, 4.75, 19.45], [-2.16, 7.13, 19.45], [-2.47, 3.57, 20.13], [-0.16, 1.19, 20.14], [-0.16, 5.94, 20.14], [-4.61, 7.12, 20.81], [-1.15, 7.13, 20.82], [-2.14, 5.95, 21.51], [4.8, 8.33, 21.5], [0.1, 10.65, 21.63], [-0.16, 7.15, 22.19], [2.1, 11.86, 22.14], [2.13, 9.47, 22.25], [-2.35, 3.59, 22.91], [1.17, 10.68, 22.96], [0.2, 9.52, 23.72], [0.16, 11.87, 23.65], [-4.3, 7.03, 23.56], [2.23, 10.75, 24.23], [4.6, 8.25, 24.2], [-2.33, 5.94, 24.42], [0.16, 7.09, 25.05], [3.62, 7.08, 24.96], [-4.35, 6.06, 25.74], [2.67, 8.3, 25.63], [4.69, 7.11, 26.28], [4.05, 5.11, 37.81], [-1.5, 9.38, 36.84], [-0.81, 11.52, 35.28], [-3.59, 10.09, 34.44], [-0.81, 11.45, 31.86], [-3.59, 10.06, 31.06], [4.05, 5.06, 29.56], [1.34, 3.69, 28.27], [-4.28, 7.96, 37.81], [-2.89, 5.11, 36.84], [-2.19, 7.24, 35.28], [-4.97, 5.81, 34.44], [-2.19, 7.19, 31.78], [-5.01, 5.76, 31.01], [-4.38, 7.95, 29.52], [-0.25, 13.6, 28.65], [1.27, 10.81, 37.81], [2.66, 7.96, 36.84], [3.36, 10.09, 35.28], [0.58, 8.66, 34.44], [3.36, 10.11, 31.75], [0.54, 8.56, 30.87], [1.21, 10.78, 29.4], [-1.59, 9.32, 28.46], [-0.11, 6.53, 37.81], [1.27, 3.68, 36.84], [1.97, 5.81, 35.28], [-0.81, 4.39, 34.44], [1.92, 5.83, 31.76], [-0.78, 4.53, 30.77], [-0.04, 6.55, 28.99], [-3.01, 5.2, 28.27], [-1.5, 2.25, 37.81], [-0.12, 13.66, 36.84], [0.58, 1.54, 35.28], [4.74, 7.24, 34.44], [0.57, 1.61, 31.81], [4.76, 7.29, 31.03], [-1.43, 2.3, 29.36], [2.79, 7.98, 28.4]], "largest_force_eV_per_A": 0.148}, "run_times": ["structure search with the learned potential PET-MAD and D3 (184 atoms): 655 s on 16 vCPUs (AMD EPYC).", "r²SCAN+rVV10 potentials and edges of a bulk crystal in our DFT code (8 atoms): 7 s on 16 vCPUs (Intel Xeon).", "HSE06 band edges of a bulk crystal in our DFT code (8 atoms): 8 s on 16 vCPUs (AMD EPYC).", "r²SCAN+rVV10 relaxation of a slab in our DFT code, 2 runs (144 to 184 atoms): 244 to 1,526 s each on 16 vCPUs (AMD EPYC, Intel Xeon).", "r²SCAN+rVV10 single point of a slab in our DFT code (184 atoms): 395 s on 60 vCPUs (Intel Xeon).", "r²SCAN+rVV10 single point of a slab in our DFT code (144 atoms): 286 s on 16 vCPUs (AMD EPYC).", "r²SCAN+rVV10 relaxation of a slab in our DFT code (40 atoms): 76 s on 16 vCPUs (Intel Xeon).", "r²SCAN+rVV10 single point of a slab in our DFT code (40 atoms): 284 s on 16 vCPUs (Intel Xeon)."]}